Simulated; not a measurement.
{"material": "P-4m2 InGaP₂(112) [zincblende (110)] on Fd-3m ZnGa₂O₄(110)", "family": "junctions of semiconductors and insulators", "design": {"substrate": "ZnGa2O4", "film": "InGaP2", "fit": 1}, "method": "One abrupt interface between two stoichiometric slabs in vacuum, at 0 K, with the film strained to the substrate. Indices are on the axes of each space group's standard setting. Each crystal was relaxed beforehand in r²SCAN+rVV10 in VASP. The learned potential PET-MAD ranked its faces and endings, and with D3 chose the arrangement, and but for magnetic metals and some other magnets set the film's thinning and inner displacements and each slab's far face, which DFT holds as they are. r²SCAN+rVV10 in our DFT code (PAW, 480 eV, dipole correction) relaxed up to 6 Å on each side of the interface, and the same atoms of each slab alone, for up to three pairs of endings. The values are those of the pair with the highest work of separation less the cost of its two cuts, which is the potential's less what the bare slabs gain in DFT. Band edges are those of the unstrained bulk crystals in HSE06, plus any spin–orbit shift from r²SCAN in VASP, lined up by the atoms' potentials in each slab's middle, and followed to the interface along any field there.", "check_against_measurements": {"summary": "The valence offsets were compared with published measurements on 103 pairs, whatever face was measured, and the conduction offsets on 40, many of them derived from measured gaps. They were 0.91 and 0.93 eV off (root mean square). Half of the valence offsets were within 0.38 eV, but 19 missed by over 1 eV, and the worst by 3.9 eV. Sorted afterwards, those with a face that is said to be made neutral by a partly filled plane, or with a warning of a field, did no better than predicting no change, and those with a gap of over 6 eV were about 1.2 eV off. The work and the dipole are unchecked. About a fifth of the library was added after this comparison: most of its magnets, ordered alloys and semimetals, every crystal of over 24 atoms, and those with Pr, Nd or a noble gas.", "properties": {"valence offset": {"bar": "missed, with a mean error in a change of 0.92 eV, against a bar of 0.35 and 1.76 for predicting no change", "least_change_taken_as_resolved": "0.95 eV"}, "conduction offset": {"bar": "missed, with a mean error in a change of 0.70 eV, against a bar of 0.35 and 1.42 for predicting no change", "least_change_taken_as_resolved": "0.95 eV"}}}, "known_limit": "Our DFT code often warns that a k-mesh, which is shifted off Γ, lacks the crystal's symmetry. For 107 bulk crystals with that warning, the HSE06 gaps were within 0.1 eV of VASP's. Its effect on the slabs is untested.", "warnings": ["InGaP₂ is a small ordered cell, which stands for a crystal whose mixed atoms are usually disordered. Its gap and band edges may differ from a random one's by a few tenths of an eV.", "Nothing tests how far the two crystals would react in time, or whether this interface could be grown. Other faces, endings or oxygen contents can give very different values."], "caution": "Some of these results are doubtful; see the notes after them.", "substrate": {"formula": "ZnGa2O4", "space_group": "Fd-3m", "lattice_lengths_A": [8.322, 8.322, 8.322], "face": "(110)", "cells_in_the_ending": 1, "outer_planes_before_relaxing": "GaO₂, Zn₂Ga₂O₄ at 1.6 Å, Ga₂O₄ at 3.1 Å (the cut goes through a plane of Ga₂O₄, and leaves it partly filled, with GaO₂)", "on_the_relaxed_bare_face": "each element's outermost atom lies at a depth of 0.0 Å for O, 0.4 Å for Ga and 1.4 Å for Zn", "hse06_gap_eV": 4.42, "r2scan_rvv10_gap_without_spin_orbit_coupling_eV": 3.2, "spin_orbit_coupling_included": true, "bare_ionisation_energy_eV": 8.61, "bare_electron_affinity_eV": 4.2}, "film": {"formula": "InGaP2", "space_group": "P-4m2", "lattice_lengths_A": [3.985, 3.985, 5.709], "face": "(112)", "cells_in_the_ending": 1, "outer_planes_before_relaxing": "InGaP₂, InGaP₂ at 2.1 Å", "on_the_relaxed_bare_face": "each element's outermost atom lies at a depth of 0.0 Å for P, 0.6 Å for In and 0.7 Å for Ga", "note": "The lattice lengths are the unstrained crystal's, and the bare levels the strained film's.", "hse06_gap_eV": 1.78, "r2scan_rvv10_gap_without_spin_orbit_coupling_eV": 1.39, "spin_orbit_coupling_included": true, "bare_ionisation_energy_eV": 5.67, "bare_electron_affinity_eV": 3.89}, "fit": "1 cell of InGaP₂(112) on 1 of ZnGa₂O₄(110), with [1-10] along [1-10], in 49.0 Å² and 142 atoms; the film is strained by +4.4% and +3.8% in the plane and −2.2% along its normal", "values": {"valence_offset_eV": 2.85, "conduction_offset_eV": 0.22, "work_of_separation_J_per_m2": 1.34, "shortest_distance_across_A": 1.98, "interface_dipole_eV": -0.09, "alignment": "staggered (type II), with the lower conduction edge in ZnGa₂O₄ and the higher valence edge in InGaP₂"}, "standard_errors": {}, "definitions": {"valence_offset_eV": "The film's valence edge less the substrate's.", "conduction_offset_eV": "The film's conduction edge less the substrate's.", "work_of_separation_J_per_m2": "The energy to part the interface into two relaxed slabs, with the film still strained.", "shortest_distance_across_A": "The shortest distance between an atom of the substrate and one of the film.", "interface_dipole_eV": "How far joining raises the film's levels against the substrate's, from where a common vacuum level puts them."}, "search": ["the learned potential PET-MAD, with D3's dispersion, relaxed 32 placings, and has a work of separation of 1.33 J/m² for this one", "ZnGa₂O₄ ends, before relaxing and in one cell of its face, in GaO₂, Zn₂Ga₂O₄ at 1.6 Å, Ga₂O₄ at 3.1 Å (the cut goes through a plane of Ga₂O₄, and leaves it partly filled, with GaO₂)", "InGaP₂ ends, before relaxing and in one cell of its face, in InGaP₂, InGaP₂ at 2.1 Å", "InGaP₂'s indices are on its ordered cell's axes, and its (112) is the (110) face of its parent zincblende"], "other_endings": [], "bonding": "shortest distance across 1.98 Å (Ga–O, the film's atom first); contacts within 1.17 times their covalent radii and 0.7 Å of both atoms' shortest: Ga–O 2.0 per nm² at 1.98 Å, In–O 4.1 per nm² at 2.28–2.42 Å, P–Zn 2.0 per nm² at 2.34 Å, P–Ga 2.0 per nm² at 2.48 Å", "structure": {"cell_A": [[5.885, 0.0, 0.0], [0.0, 8.322, 0.0], [0.0, 0.0, 56.0]], "symbols": "O Ga O Zn Zn Ga Ga O O O O O O Ga Ga O O Zn Zn Ga Ga O O O O O O Ga Ga O O Zn Zn Ga Ga O O O O O O Ga Ga O O Zn Zn Ga Ga O O O O O O Ga Ga O O Zn Zn Ga Ga O O O O O O Ga Ga O O Zn Zn Ga Ga O O O O O O Ga Ga O O Zn Zn Ga Ga O O O O O Ga O P In Ga P P In Ga P P In Ga P P In Ga P P In Ga P P In Ga P P In Ga P P In Ga P P In Ga P P In Ga P P In Ga P", "substrate_atoms": 98, "positions_from_the_learned_potential_A": [[2.95, 4.87, 7.29], [2.95, 3.18, 7.72], [2.94, 1.29, 7.67], [2.94, 6.18, 8.69], [5.88, 3.94, 9.3], [1.6, 0.92, 9.07], [4.28, 0.91, 9.08], [4.34, 2.92, 9.05], [4.46, 7.41, 9.0], [1.55, 2.93, 9.04], [1.43, 7.41, 9.0], [2.94, 1.16, 10.45], [0.0, 0.96, 10.18], [0.0, 7.22, 10.25], [2.94, 3.12, 10.53], [2.94, 5.07, 10.56], [0.0, 5.3, 10.57], [5.88, 2.03, 11.89], [2.94, 8.23, 11.97], [4.4, 5.24, 11.91], [1.49, 5.24, 11.91], [1.31, 7.18, 11.89], [1.58, 3.22, 11.93], [4.57, 7.18, 11.9], [4.31, 3.22, 11.93], [0.0, 5.3, 13.24], [2.94, 5.11, 13.24], [2.94, 3.12, 13.37], [0.0, 7.28, 13.37], [0.0, 0.95, 13.51], [2.94, 1.14, 13.51], [2.94, 6.24, 14.84], [0.0, 4.16, 14.84], [1.47, 1.04, 14.84], [4.41, 1.04, 14.84], [4.28, 3.03, 14.84], [4.55, 7.38, 14.84], [1.61, 3.03, 14.84], [1.34, 7.38, 14.84], [2.94, 1.14, 16.18], [0.0, 0.95, 16.18], [0.0, 7.28, 16.32], [2.94, 3.12, 16.32], [2.94, 5.11, 16.45], [0.0, 5.3, 16.45], [0.0, 2.08, 17.79], [2.94, 0.0, 17.79], [4.41, 5.2, 17.79], [1.47, 5.2, 17.79], [1.34, 7.19, 17.79], [1.61, 3.22, 17.79], [4.55, 7.19, 17.79], [4.28, 3.22, 17.79], [0.0, 5.3, 19.12], [2.94, 5.11, 19.12], [2.94, 3.12, 19.26], [0.0, 7.28, 19.26], [0.0, 0.95, 19.39], [2.94, 1.14, 19.39], [2.94, 6.24, 20.73], [0.0, 4.16, 20.73], [1.47, 1.04, 20.73], [4.41, 1.04, 20.73], [4.28, 3.03, 20.73], [4.55, 7.38, 20.73], [1.61, 3.03, 20.73], [1.34, 7.38, 20.73], [2.94, 1.14, 22.07], [0.0, 0.95, 22.07], [0.0, 7.28, 22.2], [2.94, 3.12, 22.2], [2.94, 5.11, 22.34], [0.0, 5.3, 22.34], [5.88, 2.06, 23.66], [2.94, 8.28, 23.64], [4.4, 5.23, 23.65], [1.45, 5.2, 23.67], [1.31, 7.19, 23.75], [1.58, 3.2, 23.6], [4.56, 7.2, 23.66], [4.29, 3.21, 23.66], [5.85, 5.29, 25.03], [2.94, 5.09, 24.97], [2.91, 3.09, 25.02], [5.85, 7.24, 25.24], [5.85, 0.97, 25.38], [2.93, 1.1, 25.32], [2.93, 6.26, 26.55], [5.7, 4.2, 26.63], [1.47, 1.08, 26.52], [4.39, 0.95, 26.67], [4.13, 2.95, 26.58], [4.45, 7.38, 26.51], [1.44, 3.12, 26.31], [1.34, 7.47, 26.77], [2.14, 1.7, 28.21], [2.71, 3.47, 27.73], [2.62, 5.21, 28.16], [5.27, 5.2, 48.71], [0.43, 2.95, 48.09], [0.44, 7.2, 48.02], [5.06, 0.79, 48.59], [2.34, 7.25, 46.62], [3.75, 5.08, 46.64], [3.78, 0.9, 46.58], [2.36, 2.89, 46.47], [5.28, 0.98, 44.66], [0.79, 7.11, 44.56], [0.84, 2.98, 44.56], [5.24, 4.95, 44.54], [2.34, 3.04, 42.69], [3.75, 0.86, 42.62], [3.8, 5.02, 42.62], [2.34, 7.01, 42.55], [5.29, 5.09, 40.73], [0.81, 2.92, 40.66], [0.85, 7.08, 40.66], [5.29, 0.74, 40.59], [2.34, 7.15, 38.77], [3.75, 4.97, 38.7], [3.8, 0.81, 38.7], [2.34, 2.79, 38.63], [5.29, 0.88, 36.81], [0.81, 7.02, 36.74], [0.85, 2.86, 36.74], [5.29, 4.84, 36.67], [2.34, 2.93, 34.85], [3.75, 0.75, 34.78], [3.8, 4.92, 34.78], [2.34, 6.9, 34.71], [5.21, 5.01, 32.83], [0.73, 2.86, 32.9], [0.84, 6.94, 32.81], [5.31, 0.62, 32.76], [2.3, 7.06, 30.9], [3.71, 4.92, 30.63], [3.74, 0.65, 30.92], [2.46, 2.66, 31.05], [5.14, 0.64, 29.0], [0.8, 6.79, 28.82], [0.78, 2.32, 29.49], [5.6, 4.47, 28.95]], "relaxed_positions_A": [[2.95, 4.87, 7.29], [2.95, 3.18, 7.72], [2.94, 1.29, 7.67], [2.94, 6.18, 8.69], [5.88, 3.94, 9.3], [1.6, 0.92, 9.07], [4.28, 0.91, 9.08], [4.34, 2.92, 9.05], [4.46, 7.41, 9.0], [1.55, 2.93, 9.04], [1.43, 7.41, 9.0], [2.94, 1.16, 10.45], [0.0, 0.96, 10.18], [0.0, 7.22, 10.25], [2.94, 3.12, 10.53], [2.94, 5.07, 10.56], [0.0, 5.3, 10.57], [5.88, 2.03, 11.89], [2.94, 8.23, 11.97], [4.4, 5.24, 11.91], [1.49, 5.24, 11.91], [1.31, 7.18, 11.89], [1.58, 3.22, 11.93], [4.57, 7.18, 11.9], [4.31, 3.22, 11.93], [0.0, 5.3, 13.24], [2.94, 5.11, 13.24], [2.94, 3.12, 13.37], [0.0, 7.28, 13.37], [0.0, 0.95, 13.51], [2.94, 1.14, 13.51], [2.94, 6.24, 14.84], [0.0, 4.16, 14.84], [1.47, 1.04, 14.84], [4.41, 1.04, 14.84], [4.28, 3.03, 14.84], [4.55, 7.38, 14.84], [1.61, 3.03, 14.84], [1.34, 7.38, 14.84], [2.94, 1.14, 16.18], [0.0, 0.95, 16.18], [0.0, 7.28, 16.32], [2.94, 3.12, 16.32], [2.94, 5.11, 16.45], [0.0, 5.3, 16.45], [0.0, 2.08, 17.79], [2.94, 0.0, 17.79], [4.41, 5.2, 17.79], [1.47, 5.2, 17.79], [1.34, 7.19, 17.79], [1.61, 3.22, 17.79], [4.55, 7.19, 17.79], [4.28, 3.22, 17.79], [0.0, 5.3, 19.12], [2.94, 5.11, 19.12], [2.94, 3.12, 19.26], [0.0, 7.28, 19.26], [0.0, 0.95, 19.39], [2.94, 1.14, 19.39], [2.94, 6.24, 20.73], [0.0, 4.16, 20.73], [1.47, 1.04, 20.73], [4.41, 1.04, 20.73], [4.28, 3.03, 20.73], [4.55, 7.38, 20.73], [1.61, 3.03, 20.73], [1.34, 7.38, 20.73], [2.94, 1.14, 22.07], [0.0, 0.95, 22.07], [0.0, 7.28, 22.2], [2.94, 3.12, 22.2], [2.94, 5.11, 22.34], [0.0, 5.3, 22.34], [5.87, 2.06, 23.69], [2.94, 8.28, 23.67], [4.4, 5.23, 23.66], [1.45, 5.21, 23.68], [1.31, 7.19, 23.73], [1.58, 3.2, 23.59], [4.56, 7.2, 23.65], [4.28, 3.21, 23.65], [5.85, 5.3, 25.03], [2.93, 5.09, 24.96], [2.91, 3.09, 25.02], [5.85, 7.25, 25.25], [5.85, 0.97, 25.37], [2.92, 1.11, 25.31], [2.93, 6.27, 26.55], [5.7, 4.2, 26.65], [1.46, 1.09, 26.54], [4.39, 0.96, 26.68], [4.13, 2.96, 26.57], [4.43, 7.4, 26.48], [1.44, 3.13, 26.3], [1.33, 7.48, 26.75], [2.15, 1.71, 28.21], [2.71, 3.47, 27.73], [2.56, 5.21, 28.13], [5.27, 5.16, 48.76], [0.43, 2.91, 48.15], [0.44, 7.16, 48.07], [5.06, 0.75, 48.65], [2.34, 7.21, 46.67], [3.75, 5.04, 46.7], [3.78, 0.86, 46.63], [2.36, 2.85, 46.52], [5.28, 0.94, 44.71], [0.79, 7.07, 44.61], [0.84, 2.94, 44.61], [5.25, 4.91, 44.59], [2.34, 3.0, 42.75], [3.75, 0.82, 42.68], [3.8, 4.99, 42.68], [2.34, 6.97, 42.61], [5.29, 5.06, 40.79], [0.81, 2.88, 40.72], [0.86, 7.04, 40.72], [5.29, 0.7, 40.65], [2.34, 7.11, 38.82], [3.75, 4.93, 38.76], [3.8, 0.77, 38.76], [2.34, 2.75, 38.69], [5.29, 0.84, 36.86], [0.81, 6.98, 36.8], [0.86, 2.82, 36.8], [5.29, 4.81, 36.73], [2.34, 2.89, 34.9], [3.75, 0.72, 34.84], [3.8, 4.88, 34.83], [2.34, 6.86, 34.77], [5.23, 4.97, 32.88], [0.73, 2.81, 32.96], [0.85, 6.91, 32.87], [5.31, 0.57, 32.8], [2.31, 7.02, 30.93], [3.72, 4.88, 30.73], [3.75, 0.61, 30.96], [2.45, 2.63, 31.09], [5.16, 0.61, 29.01], [0.83, 6.74, 28.85], [0.78, 2.32, 29.5], [5.57, 4.45, 28.98]], "largest_force_eV_per_A": 0.053}, "notes_on_the_results": {"warnings": ["ZnGa₂O₄'s bare levels, and so the dipole, are those of its partly filled plane, and may be far from a real surface's. So may the line-up, where the crystals hardly bond."]}, "run_times": ["structure search with the learned potential PET-MAD and D3 (142 atoms): 340 s on 16 vCPUs (Intel Xeon).", "r²SCAN+rVV10 potentials and edges of a bulk crystal in our DFT code, 2 runs (4 to 14 atoms): 4 to 5 s each on 16 vCPUs (AMD EPYC).", "HSE06 band edges of a bulk crystal in our DFT code, 2 runs (4 to 14 atoms): 8 to 18 s each on 16 vCPUs (AMD EPYC, Intel Xeon).", "r²SCAN+rVV10 relaxation of a slab in our DFT code, 3 runs (44 to 142 atoms): 47 to 491 s each on 16 vCPUs (AMD EPYC, Intel Xeon).", "r²SCAN+rVV10 single point of a slab in our DFT code, 3 runs (44 to 142 atoms): 26 to 308 s each on 16 vCPUs (AMD EPYC, Intel Xeon)."]}